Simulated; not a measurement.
{"series": "Ordered monolayers: R = octadecyl; Ge(111), with one H on each top Ge atom; 3.61 molecules per nm²", "what_changes": "the head", "about": "These values are gathered from the members' own records, and the series may have further members that aren't given here. A pair of members is compared in the methods that have both. The methods disagree on it if two put it in opposite orders, each by more than any stated margin, and it's otherwise too close to tell if one is within that margin. Signs are counted likewise. A percentage is null where the mean size is within the margin. Agreement between methods doesn't show that they're right.", "quantities": [{"quantity": "the energy of the equation, per molecule, in eV", "methods_and_checks": ["Plane-wave PAW DFT in VASP 6.6.1, at 0 K with no vibrations. rev-vdW-DF2 relaxed the structures, and r²SCAN+rVV10, optB88-vdW and BEEF-vdW are single points on those. These calculations missed our marks against measured monolayers, as their changes of work function are off by 69 to 87%, mostly too negative, and their energies are unchecked. A second, harder search of 55 random layers found a packing over 0.1 eV lower for 3 of them, by up to 0.3 eV (16%). It moved their changes of work function, which depend strongly on the packing, by about 0.14 eV (12%) on average, and by up to 1.6 eV."], "members": [{"member": "Ge–H* + R–CH=CH₂ → Ge–CH₂CH₂R*", "rev-vdW-DF2": -2.81, "r²SCAN+rVV10": -2.94, "optB88-vdW": -3.46, "BEEF-vdW": -2.24}, {"member": "Ge–H* + R–C≡CH → Ge–CH=CHR*", "rev-vdW-DF2": -3.4, "r²SCAN+rVV10": -3.51, "optB88-vdW": -4.03, "BEEF-vdW": -2.91}], "agreement": {"margin": 0.1, "all methods": {"on_each_member's_sign": {"agree": 2, "disagree": 0}, "on_each_pair's_order": {"agree": 1, "disagree": 0}}, "r²SCAN+rVV10 against rev-vdW-DF2": {"on_each_member's_sign": {"agree": 2, "disagree": 0}, "on_each_pair's_order": {"agree": 1, "disagree": 0}, "mean_difference": -0.12, "mean_absolute_difference_as_percent_of_the_mean_size": 3.9, "mean_absolute_difference_in_changes_between_members_as_percent_of_their_mean_size": 3.4}, "optB88-vdW against rev-vdW-DF2": {"on_each_member's_sign": {"agree": 2, "disagree": 0}, "on_each_pair's_order": {"agree": 1, "disagree": 0}, "mean_difference": -0.64, "mean_absolute_difference_as_percent_of_the_mean_size": 20.6, "mean_absolute_difference_in_changes_between_members_as_percent_of_their_mean_size": 3.4}, "BEEF-vdW against rev-vdW-DF2": {"on_each_member's_sign": {"agree": 2, "disagree": 0}, "on_each_pair's_order": {"agree": 1, "disagree": 0}, "mean_difference": 0.53, "mean_absolute_difference_as_percent_of_the_mean_size": 17.1, "mean_absolute_difference_in_changes_between_members_as_percent_of_their_mean_size": 13.6}}}, {"quantity": "the change of work function, in eV", "methods_and_checks": ["Plane-wave PAW DFT in VASP 6.6.1, at 0 K with no vibrations. rev-vdW-DF2 relaxed the structures, and r²SCAN+rVV10, optB88-vdW and BEEF-vdW are single points on those. These calculations missed our marks against measured monolayers, as their changes of work function are off by 69 to 87%, mostly too negative, and their energies are unchecked. A second, harder search of 55 random layers found a packing over 0.1 eV lower for 3 of them, by up to 0.3 eV (16%). It moved their changes of work function, which depend strongly on the packing, by about 0.14 eV (12%) on average, and by up to 1.6 eV."], "members": [{"member": "Ge–H* + R–CH=CH₂ → Ge–CH₂CH₂R*", "rev-vdW-DF2": -0.7, "r²SCAN+rVV10": -0.7, "optB88-vdW": -0.71, "BEEF-vdW": -0.71}, {"member": "Ge–H* + R–C≡CH → Ge–CH=CHR*", "rev-vdW-DF2": -0.86, "r²SCAN+rVV10": -0.87, "optB88-vdW": -0.87, "BEEF-vdW": -0.87}], "agreement": {"margin": 0.3, "all methods": {"on_each_member's_sign": {"agree": 2, "disagree": 0}, "on_each_pair's_order": {"agree": 0, "disagree": 0, "too_close_to_tell": 1}}, "r²SCAN+rVV10 against rev-vdW-DF2": {"on_each_member's_sign": {"agree": 2, "disagree": 0}, "on_each_pair's_order": {"agree": 0, "disagree": 0, "too_close_to_tell": 1}, "mean_difference": -0.005, "mean_absolute_difference_as_percent_of_the_mean_size": 0.6, "mean_absolute_difference_in_changes_between_members_as_percent_of_their_mean_size": null}, "optB88-vdW against rev-vdW-DF2": {"on_each_member's_sign": {"agree": 2, "disagree": 0}, "on_each_pair's_order": {"agree": 0, "disagree": 0, "too_close_to_tell": 1}, "mean_difference": -0.01, "mean_absolute_difference_as_percent_of_the_mean_size": 1.3, "mean_absolute_difference_in_changes_between_members_as_percent_of_their_mean_size": null}, "BEEF-vdW against rev-vdW-DF2": {"on_each_member's_sign": {"agree": 2, "disagree": 0}, "on_each_pair's_order": {"agree": 0, "disagree": 0, "too_close_to_tell": 1}, "mean_difference": -0.01, "mean_absolute_difference_as_percent_of_the_mean_size": 1.3, "mean_absolute_difference_in_changes_between_members_as_percent_of_their_mean_size": null}}}]}